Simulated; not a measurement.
{"formula": "CsLiHgTe2", "space_group": "I-4m2", "property": "effective masses", "method": {"name": "r²SCAN+rVV10 without spin–orbit coupling or phonons, as the bare bands' conductivity masses, averaged over each edge's carriers at 300 K", "program": "The DFT code and BoltzTraP2 26.3.1", "known_error": "In our tests against HSE06 with spin–orbit coupling, r²SCAN's mean masses were 8% off for the electrons of 12 semiconductors and 13% off for the holes of nine, which were mostly too light."}, "notes": ["A carrier's mass is the harmonic mean over directions.", "The distance to the next band is the least at one k-point, among the states within 0.1 eV of the edge.", "Spin–orbit coupling on its heavy atoms can change the masses markedly.", "The remaining notes are on the crystal's structure and ground state.", "Without spin–orbit coupling, a narrow gap in r²SCAN+rVV10 of a compound of Sb, Te, Hg or Tl can be too wide as well as too narrow.", "With spin–orbit coupling a gap in r²SCAN+rVV10 is usually too narrow, so it needn't be nearer the real one than the gap without."], "caution": "The crystal's structure or ground state is in some doubt; see the notes after the results.", "structure": {"cell": {"a": 4.621, "c": 15.528}, "sites": [["Cs", "2a", 0, 0, 0], ["Li", "2c", 0, 0.5, 0.25], ["Hg", "2d", 0, 0.5, 0.75], ["Te", "4e", 0, 0, 0.3593]], "relaxed_in": "r²SCAN+rVV10", "starting_structure": "a guess, made by putting other elements into another crystal's structure, and relaxing or resizing it with learned potentials"}, "values": {"electron_mass_mₑ": 0.17, "electron_masses_by_direction_mₑ": {"in the ab plane": 0.18, "along c": 0.15}, "electron_density_of_states_mass_mₑ": 0.16, "effective_density_of_conduction_states_at_300_K_per_cm3": 1.6e+18, "conduction_bottom_at": "Γ", "distance_to_the_next_conduction_band_eV": 1.83, "hole_mass_mₑ": 0.93, "hole_masses_by_direction_mₑ": {"in the ab plane": 1.2, "along c": 0.66}, "hole_density_of_states_mass_mₑ": 1.2, "effective_density_of_valence_states_at_300_K_per_cm3": 3.4e+19, "valence_top_at": "Γ", "distance_to_the_next_valence_band_eV": 0.0}, "ground_state": {"method": "r²SCAN+rVV10", "program": "dft", "energy_above_hull_meV_per_atom": 0, "magnetic_order": "none"}, "notes_on_the_results": {"notes": ["The remaining notes are on the crystal's structure and ground state.", "Learned potentials relaxed some other structures of this formula and put them higher, and DFT didn't calculate them, so one may still be lower."]}, "run_times": {"this_property": ["r²SCAN+rVV10 single point with band energies, 3 runs (5 atoms, 75 k-points): from 15 s (bands at 92 k-points) to 31 s (bands at 131 k-points) on 4 vCPUs (Intel Xeon), summing to 64 s.", "r²SCAN+rVV10 single point with band energies, 3 runs (5 atoms, 75 k-points): from 7 s (bands at 320 k-points) to 10 s (bands at 250 k-points) on 16 vCPUs, summing to 25 s.", "BoltzTraP2, band interpolation and Boltzmann transport (5 atoms, 4 bands, 497 irreducible k-points): 25 s on 4 vCPUs (AMD EPYC).", "Together these used 13 vCPU-minutes."]}}